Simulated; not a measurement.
{"material": "R-3m RbYS₂(0001) on R-3m NaHoS₂(0001)", "family": "junctions of semiconductors and insulators", "design": {"substrate": "NaHoS2", "film": "RbYS2", "fit": 1}, "method": "One abrupt interface between two stoichiometric slabs in vacuum, at 0 K, with the film strained to the substrate. Indices are on the axes of each space group's standard setting. Each crystal was relaxed beforehand in r²SCAN+rVV10 in VASP. The learned potential PET-MAD ranked its faces and endings, and with D3 chose the arrangement, and but for magnetic metals and some other magnets set the film's thinning and inner displacements and each slab's far face, which DFT holds as they are. r²SCAN+rVV10 in our DFT code (PAW, 480 eV, dipole correction) relaxed up to 6 Å on each side of the interface, and the same atoms of each slab alone, for up to three pairs of endings. The values are those of the pair with the highest work of separation less the cost of its two cuts, which is the potential's less what the bare slabs gain in DFT. Band edges are those of the unstrained bulk crystals in HSE06, plus any spin–orbit shift from r²SCAN in VASP, lined up by the atoms' potentials in each slab's middle, and followed to the interface along any field there.", "check_against_measurements": {"summary": "The valence offsets were compared with published measurements on 103 pairs, whatever face was measured, and the conduction offsets on 40, many of them derived from measured gaps. They were 0.91 and 0.93 eV off (root mean square). Half of the valence offsets were within 0.38 eV, but 19 missed by over 1 eV, and the worst by 3.9 eV. Sorted afterwards, those with a face that is said to be made neutral by a partly filled plane, or with a warning of a field, did no better than predicting no change, and those with a gap of over 6 eV were about 1.2 eV off. The work and the dipole are unchecked. About a fifth of the library was added after this comparison: most of its magnets, ordered alloys and semimetals, every crystal of over 24 atoms, and those with Pr, Nd or a noble gas.", "properties": {"valence offset": {"bar": "missed, with a mean error in a change of 0.92 eV, against a bar of 0.35 and 1.76 for predicting no change", "least_change_taken_as_resolved": "0.95 eV"}, "conduction offset": {"bar": "missed, with a mean error in a change of 0.70 eV, against a bar of 0.35 and 1.42 for predicting no change", "least_change_taken_as_resolved": "0.95 eV"}}}, "known_limit": "Where our DFT code holds a lanthanide's 4f shell in the core, it uses pslibrary's PAW files with an added f projector. That projector was set by agreement with VASP, so a repeat in VASP isn't wholly independent. Our DFT code often warns that a k-mesh, which is shifted off Γ, lacks the crystal's symmetry. For 107 bulk crystals with that warning, the HSE06 gaps were within 0.1 eV of VASP's. Its effect on the slabs is untested.", "warnings": ["The 4f electrons of Ho are held in the core, as for a trivalent atom, by pslibrary's PAW files with an added f projector that was set by agreement with VASP.", "Nothing tests how far the two crystals would react in time, or whether this interface could be grown. Other faces, endings or oxygen contents can give very different values."], "caution": "Some of these results are doubtful; see the notes after them.", "substrate": {"formula": "NaHoS2", "space_group": "R-3m", "lattice_lengths_A": [3.932, 3.932, 19.651], "face": "(0001)", "cells_in_the_ending": 2, "outer_planes_before_relaxing": "Na, S₂ at 1.8 Å", "on_the_relaxed_bare_face": "each element's outermost atom lies at a depth of 0.0 Å for Na, 1.4 Å for S and 2.9 Å for Ho", "hse06_gap_eV": 3.11, "r2scan_rvv10_gap_without_spin_orbit_coupling_eV": 2.61, "spin_orbit_coupling_included": true, "bare_ionisation_energy_eV": 3.69, "bare_electron_affinity_eV": 0.58}, "film": {"formula": "RbYS2", "space_group": "R-3m", "lattice_lengths_A": [4.047, 4.047, 22.85], "face": "(0001)", "cells_in_the_ending": 2, "outer_planes_before_relaxing": "Rb, S₂ at 2.3 Å", "on_the_relaxed_bare_face": "each element's outermost atom lies at a depth of 0.0 Å for Rb, 2.0 Å for S and 3.5 Å for Y", "note": "The lattice lengths are the unstrained crystal's, and the bare levels the strained film's.", "hse06_gap_eV": 3.22, "r2scan_rvv10_gap_without_spin_orbit_coupling_eV": 2.65, "spin_orbit_coupling_included": true, "bare_ionisation_energy_eV": 1.94, "bare_electron_affinity_eV": -1.28}, "fit": "2 cells of RbYS₂(0001) on 2 of NaHoS₂(0001), with [11-20] along [11-20], in 26.8 Å² and 48 atoms; the film is strained by −2.8% and −2.8% in the plane and +1.9% along its normal", "values": {"valence_offset_eV": -0.09, "conduction_offset_eV": 0.02, "work_of_separation_J_per_m2": 1.2, "shortest_distance_across_A": 3.04, "interface_dipole_eV": -1.85, "alignment": "between types I and II, as the two conduction edges are nearly level"}, "standard_errors": {}, "definitions": {"valence_offset_eV": "The film's valence edge less the substrate's.", "conduction_offset_eV": "The film's conduction edge less the substrate's.", "work_of_separation_J_per_m2": "The energy to part the interface into two relaxed slabs, with the film still strained.", "shortest_distance_across_A": "The shortest distance between an atom of the substrate and one of the film.", "interface_dipole_eV": "How far joining raises the film's levels against the substrate's, from where a common vacuum level puts them."}, "search": ["the learned potential PET-MAD, with D3's dispersion, relaxed 32 placings, and has a work of separation of 1.25 J/m² for this one", "NaHoS₂(0001) is made neutral by a partly filled outer plane, and ends, before relaxing and in 2 cells of its face, in Na, S₂ at 1.8 Å", "RbYS₂(0001) is made neutral by a partly filled outer plane, and ends, before relaxing and in 2 cells of its face, in Rb, S₂ at 2.3 Å", "the potential has no spin, and was given Y in place of Ho"], "other_endings": [], "bonding": "shortest distance across 3.04 Å (S–Na, the film's atom first); contacts within 1.17 times their covalent radii and 0.7 Å of both atoms' shortest: S–Na 11.2 per nm² at 3.04–3.12 Å, Rb–S 11.2 per nm² at 3.14–3.15 Å", "structure": {"cell_A": [[-1.966, 3.406, 0.0], [-5.899, -3.406, 0.0], [0.0, 0.0, 56.0]], "symbols": "Na S S Ho Ho S S Na Na S S Ho Ho S S Na Na S S Ho Ho S S Na Rb S S Y Y S S Rb Rb S S Y Y S S Rb Rb S S Y Y S S Rb", "substrate_atoms": 24, "positions_from_the_learned_potential_A": [[-3.96, -0.02, 6.79], [-5.89, -1.13, 8.2], [-1.98, -1.14, 8.14], [-1.95, 1.14, 9.67], [-3.95, -2.28, 9.73], [-3.91, 0.01, 11.22], [-0.02, -0.01, 11.22], [-1.97, -1.14, 13.0], [-5.9, -1.14, 13.0], [-3.93, -2.27, 14.77], [-1.97, 1.14, 14.77], [-0.0, 0.0, 16.27], [-3.93, 0.0, 16.27], [-1.97, -1.14, 17.78], [-5.9, -1.14, 17.78], [-1.97, 1.14, 19.55], [-3.93, -2.27, 19.55], [-3.95, -0.01, 21.31], [-7.84, 0.02, 21.36], [-5.89, -1.13, 22.89], [-3.93, 2.27, 22.81], [-2.01, 1.11, 24.33], [-3.87, -2.23, 24.43], [-3.96, -0.0, 26.49], [-1.99, 3.38, 49.21], [-5.93, 1.11, 47.13], [-2.0, 1.1, 47.13], [-3.98, 2.23, 45.63], [-5.92, -1.16, 45.61], [-2.01, 3.37, 44.09], [-3.96, -0.03, 44.09], [-2.0, 1.1, 41.75], [-5.93, 1.1, 41.75], [-5.93, -1.17, 39.4], [-3.97, 2.24, 39.4], [-3.97, -0.03, 37.87], [-2.0, 3.38, 37.87], [-2.0, 1.1, 36.35], [-5.93, 1.1, 36.35], [-3.97, 2.24, 33.99], [-5.93, -1.17, 33.99], [-0.07, -0.04, 31.62], [-3.95, -0.01, 31.65], [-5.94, 1.11, 30.15], [-2.02, 1.1, 30.08], [-4.03, 2.21, 28.55], [-5.89, -1.14, 28.64], [-1.99, 3.39, 26.48]], "relaxed_positions_A": [[-3.96, -0.02, 6.79], [-5.89, -1.13, 8.2], [-1.98, -1.14, 8.14], [-1.95, 1.14, 9.67], [-3.95, -2.28, 9.73], [-3.91, 0.01, 11.22], [-0.02, -0.01, 11.22], [-1.97, -1.14, 13.0], [-5.9, -1.14, 13.0], [-3.93, -2.27, 14.77], [-1.97, 1.14, 14.77], [0.0, 0.0, 16.27], [-3.93, 0.0, 16.27], [-1.97, -1.14, 17.78], [-5.9, -1.14, 17.78], [-1.97, 1.14, 19.55], [-3.93, -2.27, 19.55], [-3.95, -0.01, 21.32], [-7.84, 0.01, 21.35], [-5.89, -1.13, 22.87], [-3.93, 2.27, 22.81], [-2.01, 1.11, 24.3], [-3.88, -2.24, 24.39], [-3.96, -0.01, 26.48], [-2.0, 3.38, 49.21], [-5.94, 1.11, 47.13], [-2.01, 1.1, 47.13], [-3.99, 2.23, 45.63], [-5.93, -1.16, 45.61], [-2.02, 3.37, 44.09], [-3.97, -0.02, 44.09], [-2.01, 1.11, 41.75], [-5.94, 1.11, 41.75], [-5.94, -1.16, 39.4], [-3.97, 2.24, 39.4], [-3.97, -0.03, 37.87], [-2.01, 3.38, 37.87], [-2.01, 1.1, 36.35], [-5.94, 1.1, 36.35], [-3.97, 2.24, 33.99], [-5.94, -1.16, 33.99], [-0.07, -0.04, 31.62], [-3.96, -0.02, 31.65], [-5.94, 1.11, 30.15], [-2.02, 1.1, 30.08], [-4.03, 2.21, 28.54], [-5.9, -1.14, 28.64], [-1.99, 3.39, 26.47]], "largest_force_eV_per_A": 0.014}, "notes_on_the_results": {"warnings": ["NaHoS₂'s bare levels, and so the dipole, are those of its partly filled plane, and may be far from a real surface's. So may the line-up, where the crystals hardly bond.", "In the slab of RbYS₂, the elements' potentials have shifted from the bulk's by amounts that differ by 0.36 eV, and their mean places its edges.", "Alone, the slab of RbYS₂ has states deep in its gap, as a face that isn't fully reconstructed does. Its bare levels, the dipole and the work may therefore be far from a real surface's, and so may the line-up where the crystals hardly bond."]}, "run_times": ["structure search with the learned potential PET-MAD and D3 (48 atoms): 81 s on 16 vCPUs (AMD EPYC).", "r²SCAN+rVV10 potentials and edges of a bulk crystal in our DFT code, 2 runs (4 atoms): 4 to 6 s each on 16 vCPUs (AMD EPYC, Intel Xeon).", "HSE06 band edges of a bulk crystal in our DFT code (4 atoms): 23 s on 16 vCPUs (Intel Xeon).", "HSE06 band edges of a bulk crystal in our DFT code (4 atoms): 7 s on 16 vCPUs (AMD EPYC).", "r²SCAN+rVV10 relaxation of a slab in our DFT code, 3 runs (24 to 48 atoms): 21 to 91 s each on 16 vCPUs (AMD EPYC).", "r²SCAN+rVV10 single point of a slab in our DFT code, 3 runs (24 to 48 atoms): 18 to 55 s each on 16 vCPUs (AMD EPYC)."]}